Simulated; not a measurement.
{"formula": "RaSeF", "space_group": "C2/m", "property": "electric field gradients and quadrupole couplings", "method": {"name": "r²SCAN+rVV10", "program": "dft", "known_error": "In our tests on 74 crystals, 83 quadrupole couplings of various elements lay typically 10% from the measured ones, and within 25% four times in five, though small ones can be far off."}, "notes": ["The gradients are for atoms at rest. Vzz is the tensor's principal value of largest size.", "We haven't compared a gradient at Ra with measurement, so the known error doesn't cover it.", "The values leave out spin–orbit coupling.", "The remaining notes are on the crystal's structure and ground state.", "Nearly all the compounds of Ra from which the hull is built are copies of like elements' compounds, so a missing competing phase is likelier than usual.", "The gap in r²SCAN+rVV10 is typically 20 to 30% too narrow, by our tests."], "structure": {"cell": {"a": 6.465, "b": 6.562, "c": 7.582, "beta": 104.31}, "sites": [["Ra", "4i", 0.2047, 0, 0.7986], ["Se", "4i", 0.3501, 0, 0.3721], ["F", "4g", 0, 0.2385, 0]], "relaxed_in": "r²SCAN+rVV10", "starting_structure": "a guess, made by putting other elements into another crystal's structure, with its cell estimated from like compounds, by learned potentials and a fit to DFT's volumes"}, "values": {"sites": {"Ra": {"Vzz_1e21_V_per_m2": 15.6, "asymmetry": 0.58}, "Se": {"Vzz_1e21_V_per_m2": 61.4, "asymmetry": 0.09}, "F": {"Vzz_1e21_V_per_m2": -0.53, "asymmetry": 0.27, "Vzz_axis": "at 86° to its shortest bond (to Ra)"}}}, "ground_state": {"method": "r²SCAN+rVV10", "program": "dft", "energy_above_hull_meV_per_atom": 0, "magnetic_order": "none"}, "notes_on_the_results": {"notes": ["By Löwdin's projections, F's p orbital along the axis of Vzz holds 1.88 electrons, and the two across it 1.88 each on average. These counts move charge from anions to cations, so they compare only between sites with like neighbours, and to about 0.03 electron. In our tests an imbalance of under 0.2 electron followed the gradient poorly."]}, "run_times": {"this_property": ["r²SCAN+rVV10 single point with electric field gradients (6 atoms, 240 k-points): 21 s on 4 vCPUs (AMD EPYC).", "r²SCAN+rVV10 single point (6 atoms, 240 k-points): 18 s on 4 vCPUs (AMD EPYC).", "Together these used 2.6 vCPU-minutes."]}}